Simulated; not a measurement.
{"formula": "Au3ScO6", "space_group": "P-1", "property": "lattice thermal conductivity", "of": {"temperature_K": 300}, "method": {"name": "the phonons' Boltzmann equation with three-phonon, four-phonon and isotope scattering, and wave-like tunnelling between branches, on forces from r²SCAN", "program": "The DFT code, phono3py 4.13 and FourPhonon 1.3, with our own scripts for the force constants", "known_error": "In our test of r²SCAN near 300 K on 44 crystals that are bonded in three dimensions, it lay typically 13% above single crystals' measured values and 50% above polycrystals', and one in ten was off by a factor of 2."}, "notes": ["The conductivity is a mean over directions, for the perfect lattice as it is at 0 K, whether or not that survives to this temperature.", "The force constants were fitted to the forces in 142 randomly displaced supercells, with Born charges found by perturbation theory with r²SCAN.", "The strongest bonds set the cubic forces' share, which says little of a loosely held atom.", "The carriers' medians are weighted by the heat that each mode carries, and that of the free path needn't be the product of the other two. These medians follow whichever modes still carry the heat, so more scattering can raise them.", "The carriers' speed along a direction is only its part that way, and the figures that name no direction are of the mean.", "Branches are counted from the lowest at each wavevector.", "The phonons' mesh has 891 wavevectors, and a listed mode's share of the heat is that of all its equivalent wavevectors together. The modes nearest Γ also stand for the longer waves that the mesh misses, so their shares, and those of the lowest frequencies, depend on the mesh.", "Tunnelling between branches is in the conductivity, and is left out of the shares of the heat and of the medians.", "The crystal is taken as perfectly ordered, and any mixing of its elements on one kind of site, as in a solid solution, would usually lower the conductivity, and greatly if their masses differ widely.", "An element's sites are numbered in the order in which the structure lists them.", "Wavevectors q are in the reciprocal axes of the conventional cell.", "The values leave out spin–orbit coupling.", "The remaining notes are on the crystal's structure and ground state.", "In our tests on compounds of Rh, Ir, Pd, Pt or Au with oxygen or a halogen, the gap in r²SCAN was typically 30 to 50% narrower than HSE06's, which may itself be too wide."], "values": {"conductivity_W_per_m_K": 10, "conductivity_by_axis_W_per_m_K": {"a": 8.1, "b": 12, "c": 10}, "principal_conductivities_W_per_m_K": [4.2, 11, 16], "isotopically_pure_conductivity_W_per_m_K": 10, "conductivity_in_100_nm_grains_W_per_m_K": 6.8, "conductivity_by_axis_within_one_100_nm_grain_W_per_m_K": {"a": 5.5, "b": 7.8, "c": 6.6}, "frequency_below_which_heat_is_carried_in_100_nm_grains_cm-1": {"50%": 73, "90%": 182}, "percent_of_heat_by_the_lowest_three_branches_in_100_nm_grains": 61, "lattice_thermal_diffusivity_mm2_per_s": 4.4, "isochoric_heat_capacity_MJ_per_m3_K": 2.33, "heat_carriers": {"median_free_path_nm": 39, "median_speed_km_per_s": 2.7, "median_lifetime_ps": 14, "percent_of_heat_capacity_that_carries_half_the_heat": 2.1}, "heat_carriers_along_the_best_direction": {"median_speed_km_per_s": 2.5, "median_lifetime_ps": 15, "percent_of_heat_capacity_that_carries_half_the_heat": 1.0}, "heat_carriers_along_the_worst_direction": {"median_speed_km_per_s": 1.4, "median_lifetime_ps": 15, "percent_of_heat_capacity_that_carries_half_the_heat": 0.75}, "frequency_below_which_heat_is_carried_cm-1": {"50%": 59, "90%": 152}, "percent_of_heat_by_frequency_cm-1": {"0 to 25": 12, "25 to 50": 29, "50 to 75": 23, "75 to 100": 13, "100 to 125": 9, "125 to 150": 4, "150 to 175": 3, "175 to 200": 2, "200 to 225": 1, "over 225": 4}, "percent_of_heat_by_branch": {"1": 25, "2": 27, "3": 20, "4": 6, "5": 3, "6": 5, "7 to 30": 14}, "modes_that_carry_the_most_heat": [{"branch": 1, "at": "q = (0, 1/9, 1/9)", "equivalent_wavevectors": 2, "frequency_cm-1": 20, "speed_km_per_s": 2.8, "lifetime_ps": 180, "percent_of_heat": 1.8}, {"branch": 3, "at": "q = (1/11, 0, 0)", "equivalent_wavevectors": 2, "frequency_cm-1": 31, "speed_km_per_s": 6.3, "lifetime_ps": 33, "percent_of_heat": 1.8}, {"branch": 3, "at": "q = (0, 1/9, 0)", "equivalent_wavevectors": 2, "frequency_cm-1": 38, "speed_km_per_s": 5.8, "lifetime_ps": 40, "percent_of_heat": 1.6}, {"branch": 3, "at": "q = (0, 1/9, 1/9)", "equivalent_wavevectors": 2, "frequency_cm-1": 40, "speed_km_per_s": 6.2, "lifetime_ps": 33, "percent_of_heat": 1.6}, {"branch": 3, "at": "q = (0, 0, 1/9)", "equivalent_wavevectors": 2, "frequency_cm-1": 36, "speed_km_per_s": 5.2, "lifetime_ps": 46, "percent_of_heat": 1.5}, {"branch": 2, "at": "q = (0, 0, 1/9)", "equivalent_wavevectors": 2, "frequency_cm-1": 20, "speed_km_per_s": 3.6, "lifetime_ps": 91, "percent_of_heat": 1.4}, {"branch": 2, "at": "q = (1/11, 1/9, 1/9)", "equivalent_wavevectors": 2, "frequency_cm-1": 17, "speed_km_per_s": 3.5, "lifetime_ps": 85, "percent_of_heat": 1.1}, {"branch": 2, "at": "q = (1/11, 0, 0)", "equivalent_wavevectors": 2, "frequency_cm-1": 21, "speed_km_per_s": 3.9, "lifetime_ps": 56, "percent_of_heat": 1.1}], "heat_capacity_weighted_anharmonic_linewidth_percent_of_frequency": 1.5, "cubic_forces_at_classical_thermal_displacements_percent_of_harmonic": 14, "four_phonon_percent_of_heat_carrying_phonons_scattering": 12, "tunnelling_percent_of_conductivity": 2}, "structure": {"cell": {"a": 4.367, "b": 5.727, "c": 5.832, "alpha": 67.9, "beta": 87.1, "gamma": 90.82}, "sites": [["Au", "1a", 0, 0, 0], ["Au", "1e", 0.5, 0.5, 0], ["Au", "1f", 0.5, 0, 0.5], ["Sc", "1g", 0, 0.5, 0.5], ["O", "2i", 0.1793, 0.1435, 0.6517], ["O", "2i", 0.2393, 0.6884, 0.154], ["O", "2i", 0.3172, 0.6549, 0.6745]], "relaxed_in": "r²SCAN", "starting_structure": "a guess, made by putting other elements into another crystal's structure, and relaxing or resizing it with learned potentials"}, "ground_state": {"method": "r²SCAN", "program": "dft", "energy_above_hull_meV_per_atom": 0, "magnetic_order": "none"}, "notes_on_the_results": {"notes": ["The direction of the lowest principal value lies 36° from a.", "The conductivity would be 15% higher without four-phonon scattering, and 1% lower in the relaxation-time approximation.", "Our own correction for the longest sound waves, which phono3py's mesh samples poorly, gives 9% of the conductivity.", "The grains' walls are taken to scatter every phonon. The conductivity in grains includes 0.23 W/(m K) of tunnelling, which was calculated again with the walls' scattering added to the modes' widths. The values by axis within one grain include tunnelling.", "By the fitted force constants, the lowest optical mode at Γ is 102 cm⁻¹, with 94% of its kinetic energy on Au (69% on Au1 and 15% on Au2); and the lowest mode of the waves that double the cell, at q = (1/2, 1/2, 1/2), is 32 cm⁻¹, with 85% of its kinetic energy on Au (32% on Au1 and 27% on Au2) and 12% on O. Under 40 cm⁻¹ the fit can be off by tens of cm⁻¹, and can hide a weak instability. A mode can be low because its atoms are heavy, so these shares needn't show which atom is held most loosely.", "A separate calculation of its harmonic spectrum, by frozen waves, found no imaginary mode at its own wavevectors."]}, "run_times": {"this_property": ["Drawing of randomly displaced supercells: 2 s on 4 vCPUs (AMD EPYC).", "r²SCAN single point, 78 runs: from 7 s (40 atoms, 18 k-points) to 25 s (50 atoms, 12 k-points) on 16 vCPUs, summing to 16 min.", "r²SCAN single point, 68 runs: from 11 s (30 atoms, 12 k-points) to 31 s (40 atoms, 12 k-points) on 4 vCPUs (AMD EPYC), summing to 22 min.", "r²SCAN DFPT permittivity and Born charges with their ground state (10 atoms, 180 k-points, further k-points of its own for the field's response): 34 s on 16 vCPUs (AMD EPYC).", "phono3py and FourPhonon, phonon Boltzmann transport with three-phonon scattering and randomly sampled four-phonon processes, after a fit of force constants to given forces (10 atoms, 891 three-phonon q-points): 6.6 min on 16 vCPUs (Intel Xeon).", "Together these used 7.6 vCPU-hours."]}}